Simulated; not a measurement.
{"formula": "Bi3IrO7", "space_group": "P-1", "property": "a calculation that gave no result", "of": {"calculation": "the electrons' response", "settings": {"functional": "hse06"}}, "method": {"name": "the electrons' response in HSE06, for the crystal as relaxed in r²SCAN", "program": "dft"}, "notes": ["The remaining notes are on the crystal's structure and ground state.", "The ground state's band edges weren't searched for again with spin–orbit coupling, so its gap with that may be too wide. The ground state's two gaps alone don't show whether spin–orbit coupling has inverted the bands.", "Without a U, r²SCAN can turn an insulating oxide or halide with moments into a metal.", "The magnetic orders were compared without spin–orbit coupling, which is strong on Ir, and can change which is lowest.", "r²SCAN can give a metal moments that are too large, or that the real one lacks, and can choose the wrong order."], "structure": {"cell": {"a": 6.477, "b": 7.038, "c": 7.475, "alpha": 74.51, "beta": 89.76, "gamma": 76.76}, "sites": [["Bi", "2i", 0.2409, 0.5589, 0.3595], ["Bi", "2i", 0.2655, 0.5009, 0.873], ["Bi", "2i", 0.4729, 0.0064, 0.2543], ["Ir", "1a", 0, 0, 0], ["Ir", "1b", 0, 0, 0.5], ["O", "2i", 0.0941, 0.923, 0.2691], ["O", "2i", 0.116, 0.7062, 0.6064], ["O", "2i", 0.1256, 0.7059, 0.0434], ["O", "2i", 0.2748, 0.0586, 0.9531], ["O", "2i", 0.2777, 0.0552, 0.5161], ["O", "2i", 0.4691, 0.3621, 0.175], ["O", "2i", 0.4762, 0.3376, 0.652]], "relaxed_in": "r²SCAN", "starting_structure": "a guess, made by putting other elements into another crystal's structure, and relaxing or resizing it with learned potentials"}, "ground_state": {"method": "r²SCAN", "program": "dft", "energy_above_hull_meV_per_atom": 0, "magnetic_order": "antiferromagnetic"}, "notes_on_the_results": {"notes": ["It was stopped before it finished."]}, "run_times": {"this_calculation": ["HSE06 single point (44 atoms, 18 k-points, spin-polarised): 3.0 min on 16 vCPUs (Intel Xeon).", "HSE06 DFPT permittivity and Born charges with their ground state, unfinished (44 atoms, 18 k-points, spin-polarised): 16 h on 32 vCPUs (Intel Xeon).", "Together these used 518 vCPU-hours."]}}